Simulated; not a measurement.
{"material": "Fm-3m SnF₃(100) on Fm-3m CsF(100)", "family": "junctions of semiconductors and insulators", "design": {"substrate": "CsF", "film": "SnF3", "fit": 1}, "method": "One abrupt interface between two stoichiometric slabs in vacuum, at 0 K, with the film strained to the substrate. Indices are on the axes of each space group's standard setting. Each crystal was relaxed beforehand in r²SCAN+rVV10 in VASP. The learned potential PET-MAD ranked its faces and endings, and with D3 chose the arrangement, and but for magnetic metals and some other magnets set the film's thinning and inner displacements and each slab's far face, which DFT holds as they are. r²SCAN+rVV10 in our DFT code (PAW, 480 eV, dipole correction) relaxed up to 6 Å on each side of the interface, and the same atoms of each slab alone, for up to three pairs of endings. The values are those of the pair with the highest work of separation less the cost of its two cuts, which is the potential's less what the bare slabs gain in DFT. Band edges are those of the unstrained bulk crystals in HSE06, plus any spin–orbit shift from r²SCAN in VASP, lined up by the atoms' potentials in each slab's middle, and followed to the interface along any field there.", "check_against_measurements": {"summary": "The valence offsets were compared with published measurements on 103 pairs, whatever face was measured, and the conduction offsets on 40, many of them derived from measured gaps. They were 0.91 and 0.93 eV off (root mean square). Half of the valence offsets were within 0.38 eV, but 19 missed by over 1 eV, and the worst by 3.9 eV. Sorted afterwards, those with a face that is said to be made neutral by a partly filled plane, or with a warning of a field, did no better than predicting no change, and those with a gap of over 6 eV were about 1.2 eV off. The work and the dipole are unchecked. About a fifth of the library was added after this comparison: most of its magnets, ordered alloys and semimetals, every crystal of over 24 atoms, and those with Pr, Nd or a noble gas.", "properties": {"valence offset": {"bar": "missed, with a mean error in a change of 0.92 eV, against a bar of 0.35 and 1.76 for predicting no change", "least_change_taken_as_resolved": "0.95 eV"}, "conduction offset": {"bar": "missed, with a mean error in a change of 0.70 eV, against a bar of 0.35 and 1.42 for predicting no change", "least_change_taken_as_resolved": "0.95 eV"}}}, "known_limit": "Our DFT code often warns that a k-mesh, which is shifted off Γ, lacks the crystal's symmetry. For 107 bulk crystals with that warning, the HSE06 gaps were within 0.1 eV of VASP's. Its effect on the slabs is untested.", "warnings": ["Nothing tests how far the two crystals would react in time, or whether this interface could be grown. Other faces, endings or oxygen contents can give very different values."], "caution": "Some of these results are doubtful; see the notes after them.", "substrate": {"formula": "CsF", "space_group": "Fm-3m", "lattice_lengths_A": [5.951, 5.951, 5.951], "face": "(100)", "cells_in_the_ending": 1, "outer_planes_before_relaxing": "CsF, CsF at 3.0 Å", "on_the_relaxed_bare_face": "each element's outermost atom lies at a depth of 0.0 Å for Cs and 0.1 Å for F", "hse06_gap_eV": 7.35, "r2scan_rvv10_gap_without_spin_orbit_coupling_eV": 6.09, "spin_orbit_coupling_included": true, "bare_ionisation_energy_eV": 6.78, "bare_electron_affinity_eV": -0.57}, "film": {"formula": "SnF3", "space_group": "Fm-3m", "lattice_lengths_A": [8.683, 8.683, 8.683], "face": "(100)", "cells_in_the_ending": 1, "outer_planes_before_relaxing": "F, Sn₂F₄ at 2.0 Å", "on_the_relaxed_bare_face": "each element's outermost atom lies at a depth of 0.0 Å for F and 1.5 Å for Sn", "note": "The lattice lengths are the unstrained crystal's, and the bare levels the strained film's.", "hse06_gap_eV": 3.97, "r2scan_rvv10_gap_without_spin_orbit_coupling_eV": 3.2, "spin_orbit_coupling_included": true, "bare_ionisation_energy_eV": 8.15, "bare_electron_affinity_eV": 4.18}, "fit": "1 cell of SnF₃(100) on 2 of CsF(100), with [01-1] along [001], in 35.4 Å² and 68 atoms; the film is strained by −3.1% and −3.1% in the plane and +0.2% along its normal", "values": {"valence_offset_eV": 2.28, "conduction_offset_eV": -1.1, "work_of_separation_J_per_m2": 0.58, "shortest_distance_across_A": 2.1, "interface_dipole_eV": 3.65, "alignment": "straddling (type I), with the lower conduction edge in SnF₃ and the higher valence edge in SnF₃"}, "standard_errors": {}, "definitions": {"valence_offset_eV": "The film's valence edge less the substrate's.", "conduction_offset_eV": "The film's conduction edge less the substrate's.", "work_of_separation_J_per_m2": "The energy to part the interface into two relaxed slabs, with the film still strained.", "shortest_distance_across_A": "The shortest distance between an atom of the substrate and one of the film.", "interface_dipole_eV": "How far joining raises the film's levels against the substrate's, from where a common vacuum level puts them."}, "search": ["the learned potential PET-MAD, with D3's dispersion, relaxed 32 placings, and has a work of separation of 0.47 J/m² for this one", "CsF ends, before relaxing and in one cell of its face, in CsF, CsF at 3.0 Å", "SnF₃ ends, before relaxing and in one cell of its face, in F, Sn₂F₄ at 2.0 Å"], "other_endings": [], "bonding": "shortest distance across 2.10 Å (Sn–F, the film's atom first); contacts within 1.17 times their covalent radii and 0.7 Å of both atoms' shortest: Sn–F 2.8 per nm² at 2.10 Å, F–Cs 22.6 per nm² at 2.94–3.12 Å", "structure": {"cell_A": [[4.208, 4.208, 0.0], [-4.208, 4.208, 0.0], [0.0, 0.0, 53.76]], "symbols": "Cs F Cs F Cs F Cs F Cs F Cs F Cs F Cs F Cs F Cs F Cs F Cs F Cs F Cs F F Sn Sn F F F F F F Sn Sn F F F F F F Sn Sn F F F F F F Sn Sn F F F F F F Sn Sn F F F F F", "substrate_atoms": 28, "positions_from_the_learned_potential_A": [[4.21, 4.21, 7.32], [2.1, 2.1, 7.43], [2.11, 2.11, 10.33], [-0.0, 0.01, 10.26], [0.0, 0.0, 13.32], [2.1, 2.1, 13.32], [2.1, 2.1, 16.3], [0.0, 0.0, 16.3], [0.0, 0.0, 19.27], [2.1, 2.1, 19.27], [-2.07, 6.23, 22.24], [-0.01, 8.35, 22.33], [0.01, 8.32, 25.39], [-2.02, 6.27, 26.25], [-0.0, 4.21, 7.32], [2.1, 6.31, 7.43], [-2.1, 2.11, 10.33], [-0.0, 4.22, 10.26], [0.0, 4.21, 13.32], [2.1, 6.31, 13.32], [-2.1, 2.1, 16.3], [0.0, 4.21, 16.3], [0.0, 4.21, 19.27], [2.1, 6.31, 19.27], [2.11, 6.29, 22.25], [0.02, 4.16, 22.26], [0.09, 4.18, 25.44], [2.13, 6.1, 25.08], [0.61, 7.5, 46.44], [-3.0, 3.83, 44.71], [1.33, 3.94, 44.96], [1.1, 1.59, 45.04], [1.32, 6.12, 44.1], [3.51, 3.84, 44.02], [-1.04, 3.83, 45.13], [-2.46, 4.32, 42.87], [0.85, 3.59, 42.86], [0.85, 3.64, 40.83], [-3.36, 3.64, 40.83], [0.4, 5.56, 40.84], [1.28, 1.71, 40.83], [-1.08, 3.2, 40.82], [2.77, 4.08, 40.85], [0.86, 3.64, 38.85], [-3.37, 3.63, 38.47], [-3.36, 3.64, 36.48], [0.85, 3.64, 36.48], [0.4, 1.35, 36.49], [1.28, 5.92, 36.48], [3.13, 3.2, 36.47], [-1.44, 4.08, 36.49], [-3.35, 3.64, 34.5], [0.84, 3.63, 34.11], [0.85, 3.64, 32.13], [-3.36, 3.64, 32.13], [0.4, 5.56, 32.14], [1.28, 1.71, 32.13], [-1.08, 3.2, 32.12], [2.77, 4.08, 32.14], [0.81, 3.66, 30.15], [-2.63, 3.27, 29.89], [-2.0, 2.0, 28.45], [2.02, 2.05, 28.36], [-2.11, 3.74, 27.45], [-1.0, 1.13, 29.85], [0.28, 6.03, 28.0], [-0.14, 2.08, 27.57], [2.18, 4.31, 27.66]], "relaxed_positions_A": [[4.21, 4.21, 7.32], [2.1, 2.1, 7.43], [2.11, 2.11, 10.33], [-0.0, 0.01, 10.26], [0.0, 0.0, 13.32], [2.1, 2.1, 13.32], [2.1, 2.1, 16.3], [0.0, 0.0, 16.3], [0.0, 0.0, 19.27], [2.1, 2.1, 19.27], [-2.08, 6.27, 22.25], [0.04, 8.35, 22.28], [0.12, 8.29, 25.4], [-2.02, 6.24, 26.17], [-0.0, 4.21, 7.32], [2.1, 6.31, 7.43], [-2.1, 2.11, 10.33], [-0.0, 4.22, 10.26], [0.0, 4.21, 13.32], [2.1, 6.31, 13.32], [-2.1, 2.1, 16.3], [0.0, 4.21, 16.3], [0.0, 4.21, 19.27], [2.1, 6.31, 19.27], [2.15, 6.26, 22.29], [0.02, 4.17, 22.25], [0.08, 4.14, 25.35], [2.25, 6.18, 25.13], [0.27, 7.64, 46.23], [-3.33, 3.97, 44.49], [1.0, 4.07, 44.75], [0.76, 1.73, 44.83], [0.98, 6.25, 43.88], [3.18, 3.97, 43.81], [-1.38, 3.97, 44.91], [-2.8, 4.46, 42.65], [0.51, 3.73, 42.64], [0.51, 3.77, 40.62], [-3.7, 3.77, 40.62], [0.06, 5.7, 40.62], [0.95, 1.85, 40.61], [-1.41, 3.34, 40.6], [2.44, 4.22, 40.63], [0.52, 3.78, 38.63], [-3.7, 3.77, 38.25], [-3.7, 3.77, 36.26], [0.51, 3.77, 36.27], [0.06, 1.49, 36.27], [0.95, 6.06, 36.26], [2.79, 3.34, 36.25], [-1.77, 4.22, 36.28], [-3.69, 3.78, 34.28], [0.5, 3.77, 33.9], [0.51, 3.77, 31.91], [-3.7, 3.77, 31.92], [0.06, 5.7, 31.92], [0.95, 1.85, 31.91], [-1.41, 3.34, 31.9], [2.44, 4.22, 31.93], [0.57, 3.81, 29.92], [-3.04, 2.91, 29.75], [-1.99, 2.0, 28.35], [2.06, 2.1, 28.26], [-1.93, 3.85, 27.57], [-0.91, 1.24, 29.76], [0.41, 6.1, 27.52], [-0.1, 2.06, 27.49], [2.23, 4.3, 27.6]], "largest_force_eV_per_A": 0.042}, "notes_on_the_results": {"warnings": ["The joined cell has rearranged, moving an atom of F in SnF₃ by 4.5 Å, and another search could end elsewhere.", "Alone, the slab of SnF₃ has rearranged, moving an atom of F by 1.3 Å. Its bare levels are that slab's, and the work is measured against it.", "In the joined cell, through much of the slab of SnF₃, some distances between neighbours have changed by about 0.6 Å beyond any strain, so it may no longer have the structure that is named."]}, "run_times": ["structure search with the learned potential PET-MAD and D3 (68 atoms): 323 s on 16 vCPUs (AMD EPYC).", "r²SCAN+rVV10 potentials and edges of a bulk crystal in our DFT code, 2 runs (2 to 8 atoms): 5 to 6 s each on 16 vCPUs (AMD EPYC).", "HSE06 band edges of a bulk crystal in our DFT code, 2 runs (2 to 8 atoms): 6 to 7 s each on 16 vCPUs (AMD EPYC).", "r²SCAN+rVV10 relaxation of a slab in our DFT code, 3 runs (28 to 68 atoms): 25 to 231 s each on 16 vCPUs (AMD EPYC).", "r²SCAN+rVV10 single point of a slab in our DFT code, 3 runs (28 to 68 atoms): 23 to 94 s each on 16 vCPUs (AMD EPYC, Intel Xeon)."]}